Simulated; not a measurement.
{"subject": "Diffusion of H as an interstitial along the Σ3 (112)[1-10] symmetric tilt boundary of IrAl (CsCl type)", "series": ["Interstitials diffusing along the Σ3 (112)[1-10] symmetric tilt boundary of IrAl (CsCl type), in which the moving element changes", "Diffusion of H as an interstitial along grain boundaries of IrAl (CsCl type), in which the boundary changes"], "method": "Plane-wave PAW r²SCAN, at a cutoff of 570 eV, with no spin–orbit coupling, zero-point energy, tunnelling or entropy. The periodic cell has 160 sites and one defect, 9.9 Å from its images. Its size is fixed, as are the atoms at its second boundary, 12.4 Å away. The perfect crystal's cell has 128 sites, and meshes that are about as dense. A learned potential proposed the defect's forms and the hops between them, some of several atoms at once, within about 4.5 Å of the boundary. An optimiser of ours then relaxed on r²SCAN's forces the forms that might be lowest, and the forms and saddles of the lowest routes, aiming at 0.03 eV/Å, on 4 k-points and with a Gaussian smearing of 0.25 eV. Those runs had no spin. Hops in which atoms pass from site to site in a ring round the cell, or that take an antisite about half its width from the rest of the defect, were left out. Each relaxed hop was traced from end to end, in steps that move no atom by more than about 0.7 Å, so a short one may have no points but its ends and its top. No frequencies were calculated. Each energy is a single point on 27 k-points, with a search for lower electronic states, extrapolated from a smearing of 0.15 eV. There the program solves a few k-points and interpolates to the rest, and the search's trials take a coarser mesh. The other methods are such single points on r²SCAN's deciding structures, on 27 k-points, scaled to their own volume of IrAl: PBEsol (480 eV, lengths × 0.9984) and RPBE (480 eV, lengths × 1.0128). Lengths, charges and moments are r²SCAN's. A route is a chain of hops that carries H on without end, at least partly along the named direction, and its migration barrier is its highest point over that defect's lowest form. Each migration barrier counts from the lowest state in its own cell, so where the boundary binds the mover it can have a higher one than the crystal and still carry more.", "known_errors": "In random cases without a gap, a second search, twice as hard and on another potential, changed the easiest direction's value by 0.03 eV on average (2% of the mean value), and by over 0.1 eV in 4 of 32, and the other direction's by 0.02 eV on average (1% of the mean value), and by over 0.1 eV in 3 of 32. In tests, mostly of metals' grain boundaries, a new search in a cell of about twice the area changed the easiest direction's value by 0.15 eV on average (8% of the mean value), and by over 0.1 eV in 7 of 12, and the other direction's by 0.13 eV on average (6% of the mean value), and by over 0.1 eV in 3 of 11. One ordered boundary or interface at 0 K isn't a real one, which is more disordered and has many routes. Perfect IrAl is barely stable against vacancies, and in r²SCAN slightly unstable. ", "lab_check": "Too few measurements could be compared to pass or fail our migration barriers in conducting compounds. The mean error of r²SCAN was 1.56 eV for 3 loosely measured activation energies of guests in films of TiN (205% of their size, with all of ours too high). Such measurements disagree widely, and a film may have open gaps between its grains.", "clean_boundary": {"method": "r²SCAN", "crystal": "CsCl type", "sigma": 3, "disorientation_deg": 60.0, "energy_J_m2": 0.603, "excess_volume_A": 0.17, "work_of_separation_J_m2": 4.16, "roomiest_hole_radius_A": 1.9, "roomiest_hole_radius_in_the_bulk_A": 1.67, "repeat_in_coincidence_cells": 1, "found_by": "A search of 1,282 trials on interatomic potentials, ranked by the learned PET-MAD, varied the grains' slide, the boundary's number of atoms and its repeat, at the crystal's composition. r²SCAN relaxed the lowest candidates, and this is the lowest of those that ended soundly, or the simplest that ties with it."}, "in_the_perfect_crystal": [{"defect": "H as an interstitial", "searched": {"PET-MAD": {"starts": 19, "forms": 1, "paths": 6}, "r²SCAN": {"forms": 1, "paths": 1}}, "forms": [{"form": "A", "H": {"neighbours_A": {"Ir": [1.67, 1.67], "Al": [2.14, 2.14, 2.14, 2.15]}, "next_atom_beyond_those_A": 3.33, "Voronoi_volume_A3": 7.6, "Bader_charge_e": -0.31}, "over_the_lowest_form_eV": {"r²SCAN": 0.0}}], "main_hops": [{"hop": 1, "between_forms": ["A", "A"], "atoms_that_move_A": [["H", 2.12]], "H_at_the_top": {"neighbours_A": {"Ir": [1.63, 2.16, 2.17], "Al": [1.77, 1.77]}, "next_atom_beyond_those_A": 2.67, "Voronoi_volume_A3": 7.8, "Bader_charge_e": -0.46}, "top_over_its_two_ends_eV": {"r²SCAN": [0.56, 0.56]}, "top_over_the_lowest_form_eV": {"r²SCAN": 0.56}}], "lowest_route_in_any_direction": {"hops_in_a_repeat": 2, "repeat_A": 2.99, "highest_hop": 1, "migration_barrier_eV": {"r²SCAN": 0.56, "PBEsol": 0.56, "RPBE": 0.55}}}], "at_the_boundary": [{"defect": "H as an interstitial", "searched": {"PET-MAD": {"starts": 80, "forms": 11, "paths": 156}, "r²SCAN": {"forms": 5, "paths": 5, "further_tops_looked_at": 7}}, "forms": [{"form": "A", "H": {"height_A": 0.0, "neighbours_A": {"Ir": [1.72, 1.72], "Al": [2.2, 2.2, 2.2, 2.21]}, "next_atom_beyond_those_A": 3.29, "Voronoi_volume_A3": 8.4, "Bader_charge_e": -0.32}, "over_the_lowest_form_eV": {"r²SCAN": 0.0}}, {"form": "B", "H": {"height_A": 0.01, "neighbours_A": {"Ir": [1.79, 1.79, 1.88], "Al": [2.02]}, "next_atom_beyond_those_A": 2.57, "Voronoi_volume_A3": 8.7, "Bader_charge_e": -0.25}, "over_the_lowest_form_eV": {"r²SCAN": 0.34}}, {"form": "C", "H": {"height_A": 1.13, "neighbours_A": {"Ir": [1.7, 1.71]}, "next_atom_beyond_those_A": 2.01, "Voronoi_volume_A3": 8.0, "Bader_charge_e": -0.32}, "over_the_lowest_form_eV": {"r²SCAN": 0.67}}, {"form": "D", "H": {"height_A": 1.51, "neighbours_A": {"Ir": [1.67, 1.69], "Al": [1.97, 1.97]}, "next_atom_beyond_those_A": 2.44, "Voronoi_volume_A3": 8.2, "Bader_charge_e": -0.36}, "over_the_lowest_form_eV": {"r²SCAN": 0.75}}, {"form": "E", "H": {"height_A": 0.0, "neighbours_A": {"Ir": [1.6], "Al": [1.83, 1.83, 1.96]}, "next_atom_beyond_those_A": 2.83, "Voronoi_volume_A3": 8.6, "Bader_charge_e": -0.64}, "over_the_lowest_form_eV": {"r²SCAN": 0.77}}], "main_hops": [{"hop": 1, "between_forms": ["A", "B"], "atoms_that_move_A": [["H", 1.74]], "H_at_the_top": {"height_A": 0.0, "neighbours_A": {"Ir": [1.68, 1.68], "Al": [1.81]}, "next_atom_beyond_those_A": 2.4, "Voronoi_volume_A3": 9.4, "Bader_charge_e": -0.36}, "top_over_its_two_ends_eV": {"r²SCAN": [0.55, 0.21]}, "top_over_the_lowest_form_eV": {"r²SCAN": 0.55}}, {"hop": 2, "between_forms": ["C", "E"], "atoms_that_move_A": [["H", 1.57]], "H_at_the_top": {"height_A": 0.49, "neighbours_A": {"Ir": [1.6], "Al": [1.78, 1.85]}, "next_atom_beyond_those_A": 2.27, "Voronoi_volume_A3": 8.6, "Bader_charge_e": -0.56}, "top_over_its_two_ends_eV": {"r²SCAN": [0.2, 0.1]}, "top_over_the_lowest_form_eV": {"r²SCAN": 0.87}}, {"hop": 3, "between_forms": ["A", "D"], "atoms_that_move_A": [["H", 1.85]], "H_at_the_top": {"height_A": 0.91, "neighbours_A": {"Ir": [1.61, 2.13], "Al": [1.79, 1.84]}, "next_atom_beyond_those_A": 2.73, "Voronoi_volume_A3": 8.6, "Bader_charge_e": -0.48}, "top_over_its_two_ends_eV": {"r²SCAN": [0.88, 0.13]}, "top_over_the_lowest_form_eV": {"r²SCAN": 0.88}}, {"hop": 4, "between_forms": ["B", "E"], "atoms_that_move_A": [["H", 2.2]], "H_at_the_top": {"height_A": 0.0, "neighbours_A": {"Ir": [1.58], "Al": [1.76, 1.76]}, "next_atom_beyond_those_A": 2.51, "Voronoi_volume_A3": 9.1, "Bader_charge_e": -0.6}, "top_over_its_two_ends_eV": {"r²SCAN": [0.54, 0.11]}, "top_over_the_lowest_form_eV": {"r²SCAN": 0.88}}, {"hop": 5, "between_forms": ["C", "D"], "atoms_that_move_A": [["H", 1.8]], "H_at_the_top": {"height_A": 1.07, "neighbours_A": {"Ir": [1.71, 2.14, 2.15], "Al": [1.79, 1.82]}, "next_atom_beyond_those_A": 2.86, "Voronoi_volume_A3": 8.3, "Bader_charge_e": -0.47}, "top_over_its_two_ends_eV": {"r²SCAN": [0.42, 0.34]}, "top_over_the_lowest_form_eV": {"r²SCAN": 1.09}}], "lowest_route_along_[1-10]": {"hops_in_a_repeat": 6, "repeat_A": {"[1-10]": 4.23, "[11-1]": 0.0}, "highest_hop": 4, "migration_barrier_eV": {"r²SCAN": 0.88, "PBEsol": 0.89, "RPBE": 0.81}}, "lowest_route_along_[11-1]": {"hops_in_a_repeat": 5, "repeat_A": {"[1-10]": 4.23, "[11-1]": 5.18}, "highest_hop": 5, "migration_barrier_eV": {"r²SCAN": 1.09, "PBEsol": 1.02, "RPBE": 1.0}}}], "result": {"in the perfect crystal": {"migration_barrier_eV": {"r²SCAN": 0.56, "PBEsol": 0.56, "RPBE": 0.55}}, "along [1-10]": {"migration_barrier_eV": {"r²SCAN": 0.88, "PBEsol": 0.89, "RPBE": 0.81}}, "along [11-1]": {"migration_barrier_eV": {"r²SCAN": 1.09, "PBEsol": 1.02, "RPBE": 1.0}}, "segregation_energy_eV_negative_if_bound": {"r²SCAN": -1.05, "PBEsol": -0.97, "RPBE": -0.93}, "easiest_top_over_the_lowest_state_in_the_perfect_crystal_eV": {"r²SCAN": -0.17, "PBEsol": -0.07, "RPBE": -0.12}, "easiest_direction_less_the_perfect_crystal_eV": {"r²SCAN": 0.31, "PBEsol": 0.34, "RPBE": 0.26}, "agreement": "The methods agree on the sign. In r²SCAN, PBEsol and RPBE the migration barrier is higher along the boundary. They span 0.08 eV, or 24% of the largest.", "with_the_segregation_energy_counted": {"about": "That difference plus the segregation energy is the change in the activation energy of the flux that this defect carries, while it's dilute and in equilibrium with the perfect crystal. A strongly bound one soon fills its sites, and then gains less. Another defect may carry more.", "easiest_direction_less_the_perfect_crystal_eV": {"r²SCAN": -0.73, "PBEsol": -0.63, "RPBE": -0.67}, "agreement": "The methods agree on the sign. In r²SCAN, PBEsol and RPBE that flux has a lower activation energy along the boundary. They span 0.10 eV, or 14% of the largest."}, "log10_rates": {"about": "The common logarithm of (kT/h) exp(−E/kT), per second, with that migration barrier as E. The prefactor is assumed, and entropies and correlation are left out, so it may be off by a few powers of ten. It's for a defect that is already there.", "at_100_C": {"easiest direction": {"r²SCAN": 1.0, "PBEsol": 0.9, "RPBE": 2.0, "spread": 1.1}, "perfect crystal": {"r²SCAN": 5.3, "PBEsol": 5.3, "RPBE": 5.5, "spread": 0.2}}, "at_400_C": {"easiest direction": {"r²SCAN": 6.6, "PBEsol": 6.5, "RPBE": 7.1, "spread": 0.6}, "perfect crystal": {"r²SCAN": 9.0, "PBEsol": 9.0, "RPBE": 9.0, "spread": 0.0}}}}, "structures": {"of": "H as an interstitial, at the boundary, relaxed in r²SCAN", "cell_A": [[8.4672, 5.1851, 0.0], [-8.4672, 5.1851, 0.0], [0.0, 0.0, 24.7844]], "boundary_at_z_A": 12.39, "symbols": "Al Ir Al Ir Ir Al Al Ir Al Ir Ir Al Al Ir Al Ir Ir Al Al Ir Al Ir Ir Al Al Ir Al Ir Al Ir Al Ir Ir Al Ir Al Ir Al Ir Al Al Ir Al Ir Al Ir Al Ir Al Ir Al Ir Ir Al Ir Al Ir Al Al Ir Al Ir Al Ir Al Ir Ir Al Ir Al Ir Al Ir Al Al Ir Al Ir Al Ir Al Ir Al Ir Al Ir Ir Al Ir Al Ir Al Al Ir Al Ir Al Ir Al Ir Ir Al Ir Al Ir Al Ir Al Al Ir Al Ir Al Ir Al Ir Al Ir Al Ir Ir Al Ir Al Ir Al Al Ir Al Ir Al Ir Al Ir Ir Al Ir Al Ir Al Ir Al Al Ir Al Ir Al Ir Al Ir Al Ir Al Ir Ir Al Ir Al Ir Al H", "lowest_form_A": [[-2.12, 9.56, 0.0], [-2.12, 6.96, 0.0], [-4.23, 6.09, 1.33], [-4.23, 8.66, 1.37], [-4.23, 8.66, 23.42], [-4.23, 6.09, 23.45], [2.12, 4.37, 0.0], [2.12, 1.78, 0.0], [0.0, 0.9, 1.33], [0.0, 3.48, 1.37], [0.0, 3.48, 23.42], [0.0, 0.9, 23.45], [2.12, 9.56, 0.0], [2.12, 6.96, 0.0], [0.0, 6.09, 1.33], [0.0, 8.66, 1.37], [0.0, 8.66, 23.42], [0.0, 6.09, 23.45], [6.35, 9.56, 0.0], [6.35, 6.96, 0.0], [4.23, 6.09, 1.33], [4.23, 8.66, 1.37], [4.23, 8.66, 23.42], [4.23, 6.09, 23.45], [-2.12, 7.79, 2.49], [-2.12, 5.2, 2.52], [-4.23, 9.52, 3.74], [-4.23, 6.92, 3.78], [-2.12, 6.05, 4.96], [-2.12, 8.65, 4.97], [-4.23, 7.78, 6.19], [-4.23, 5.18, 6.19], [-2.12, 6.91, 7.41], [-2.12, 9.51, 7.42], [-4.23, 8.64, 8.61], [-4.23, 6.04, 8.64], [-2.12, 10.35, 9.86], [-2.11, 7.77, 9.89], [-4.22, 6.9, 11.01], [-4.23, 9.47, 11.06], [-2.11, 6.0, 12.39], [-2.11, 8.61, 12.39], [-4.23, 9.47, 13.73], [-4.22, 6.9, 13.77], [-2.11, 7.77, 14.89], [-2.12, 10.35, 14.92], [-4.23, 6.04, 16.14], [-4.23, 8.64, 16.18], [-2.12, 9.51, 17.37], [-2.12, 6.91, 17.38], [-4.23, 7.78, 18.59], [-4.23, 5.18, 18.6], [-2.12, 8.65, 19.81], [-2.12, 6.05, 19.82], [-4.23, 6.92, 21.01], [-4.23, 9.52, 21.04], [-2.12, 5.2, 22.26], [-2.12, 7.79, 22.29], [2.12, 2.6, 2.49], [2.12, 0.02, 2.52], [0.0, 4.33, 3.74], [0.0, 1.74, 3.77], [2.12, 0.86, 4.96], [2.12, 3.46, 4.97], [0.0, 2.59, 6.19], [0.0, -0.0, 6.19], [2.12, 1.72, 7.41], [2.12, 4.32, 7.42], [0.0, 3.46, 8.6], [0.0, 0.85, 8.62], [2.12, 5.17, 9.86], [2.13, 2.59, 9.89], [0.0, 1.71, 10.94], [0.0, 4.26, 11.06], [2.2, 0.82, 12.39], [2.15, 3.42, 12.39], [0.0, 4.27, 13.73], [0.0, 1.71, 13.84], [2.13, 2.59, 14.9], [2.12, 5.17, 14.92], [0.0, 0.85, 16.17], [0.0, 3.46, 16.18], [2.12, 4.32, 17.36], [2.12, 1.72, 17.38], [0.0, 2.59, 18.59], [0.0, -0.0, 18.6], [2.12, 3.46, 19.81], [2.12, 0.87, 19.82], [0.0, 1.74, 21.01], [0.0, 4.33, 21.04], [2.12, 0.02, 22.26], [2.12, 2.6, 22.29], [2.12, 7.79, 2.49], [2.12, 5.2, 2.52], [0.0, 9.52, 3.74], [0.0, 6.92, 3.77], [2.12, 6.05, 4.96], [2.12, 8.65, 4.97], [0.0, 7.78, 6.19], [0.0, 5.19, 6.19], [2.12, 6.91, 7.41], [2.12, 9.51, 7.42], [0.0, 8.63, 8.6], [0.0, 6.04, 8.64], [2.12, 10.35, 9.86], [2.11, 7.77, 9.89], [0.0, 6.87, 11.02], [0.0, 9.42, 11.03], [2.12, 6.0, 12.39], [2.1, 8.61, 12.39], [0.0, 9.42, 13.76], [0.0, 6.87, 13.77], [2.11, 7.77, 14.89], [2.12, 10.35, 14.92], [0.0, 6.04, 16.15], [0.0, 8.63, 16.19], [2.12, 9.51, 17.37], [2.12, 6.91, 17.38], [0.0, 7.78, 18.6], [0.0, 5.19, 18.6], [2.12, 8.65, 19.81], [2.12, 6.05, 19.82], [0.0, 6.92, 21.01], [0.0, 9.52, 21.04], [2.12, 5.2, 22.26], [2.12, 7.79, 22.29], [6.35, 7.79, 2.49], [6.35, 5.2, 2.52], [4.23, 9.52, 3.74], [4.23, 6.92, 3.78], [6.35, 6.05, 4.96], [6.35, 8.65, 4.97], [4.23, 7.78, 6.19], [4.23, 5.18, 6.19], [6.35, 6.91, 7.41], [6.35, 9.51, 7.42], [4.23, 8.64, 8.61], [4.23, 6.04, 8.64], [6.36, 10.35, 9.86], [6.34, 7.77, 9.89], [4.22, 6.9, 11.01], [4.23, 9.47, 11.06], [6.26, 6.01, 12.39], [6.31, 8.61, 12.39], [4.24, 9.47, 13.73], [4.22, 6.9, 13.77], [6.34, 7.77, 14.9], [6.36, 10.35, 14.92], [4.23, 6.04, 16.14], [4.23, 8.64, 16.18], [6.35, 9.51, 17.36], [6.35, 6.91, 17.38], [4.23, 7.78, 18.59], [4.23, 5.18, 18.6], [6.35, 8.65, 19.81], [6.35, 6.05, 19.82], [4.23, 6.92, 21.01], [4.23, 9.52, 21.04], [6.35, 5.2, 22.26], [6.35, 7.79, 22.29], [-0.0, 0.77, 12.39]], "top_of_the_easiest_route_A": [[-2.12, 9.56, 0.0], [-2.12, 6.96, 0.0], [-4.23, 6.09, 1.33], [-4.23, 8.66, 1.37], [-4.23, 8.66, 23.42], [-4.23, 6.09, 23.45], [2.12, 4.37, 0.0], [2.12, 1.78, 0.0], [0.0, 0.9, 1.33], [0.0, 3.48, 1.37], [0.0, 3.48, 23.42], [0.0, 0.9, 23.45], [2.12, 9.56, 0.0], [2.12, 6.96, 0.0], [0.0, 6.09, 1.33], [0.0, 8.66, 1.37], [0.0, 8.66, 23.42], [0.0, 6.09, 23.45], [6.35, 9.56, 0.0], [6.35, 6.96, 0.0], [4.23, 6.09, 1.33], [4.23, 8.66, 1.37], [4.23, 8.66, 23.42], [4.23, 6.09, 23.45], [-2.12, 7.79, 2.49], [-2.12, 5.2, 2.52], [-4.23, 9.52, 3.74], [-4.23, 6.92, 3.77], [-2.12, 6.05, 4.96], [-2.12, 8.65, 4.97], [-4.23, 7.78, 6.18], [-4.23, 5.18, 6.19], [-2.12, 6.91, 7.41], [-2.11, 9.5, 7.41], [-4.23, 8.63, 8.6], [-4.24, 6.04, 8.64], [-2.08, 10.36, 9.84], [-2.11, 7.76, 9.89], [-4.24, 6.89, 11.01], [-4.14, 9.51, 10.95], [-2.13, 6.0, 12.39], [-2.14, 8.6, 12.39], [-4.14, 9.5, 13.84], [-4.24, 6.89, 13.78], [-2.11, 7.76, 14.9], [-2.08, 10.36, 14.95], [-4.24, 6.04, 16.15], [-4.23, 8.63, 16.19], [-2.11, 9.5, 17.38], [-2.12, 6.91, 17.38], [-4.23, 7.78, 18.6], [-4.23, 5.18, 18.6], [-2.12, 8.65, 19.82], [-2.12, 6.05, 19.82], [-4.23, 6.92, 21.01], [-4.23, 9.52, 21.04], [-2.12, 5.2, 22.26], [-2.12, 7.79, 22.3], [2.12, 2.6, 2.49], [2.12, 0.02, 2.52], [0.0, 4.33, 3.74], [0.0, 1.74, 3.77], [2.12, 0.86, 4.96], [2.12, 3.46, 4.97], [0.0, 2.59, 6.19], [0.0, 0.0, 6.19], [2.12, 1.72, 7.4], [2.11, 4.32, 7.42], [-0.0, 3.45, 8.6], [0.02, 0.86, 8.63], [2.11, 5.15, 9.88], [2.11, 2.58, 9.88], [-0.01, 1.7, 11.02], [-0.05, 4.29, 11.04], [2.11, 0.78, 12.39], [1.93, 3.36, 12.39], [-0.05, 4.29, 13.74], [-0.01, 1.7, 13.77], [2.11, 2.58, 14.91], [2.11, 5.15, 14.91], [0.02, 0.86, 16.16], [0.0, 3.45, 16.18], [2.12, 4.32, 17.37], [2.12, 1.72, 17.38], [0.0, 2.59, 18.6], [0.0, 0.0, 18.6], [2.12, 3.46, 19.81], [2.12, 0.86, 19.83], [0.0, 1.74, 21.01], [0.0, 4.33, 21.04], [2.12, 0.02, 22.26], [2.12, 2.6, 22.29], [2.12, 7.79, 2.49], [2.12, 5.2, 2.52], [0.0, 9.52, 3.74], [0.0, 6.92, 3.77], [2.12, 6.05, 4.96], [2.12, 8.65, 4.97], [0.0, 7.78, 6.19], [0.0, 5.19, 6.19], [2.12, 6.91, 7.41], [2.12, 9.5, 7.42], [0.0, 8.64, 8.61], [0.0, 6.04, 8.64], [2.12, 10.35, 9.86], [2.11, 7.76, 9.89], [-0.01, 6.89, 11.02], [-0.0, 9.47, 11.06], [2.09, 6.02, 12.39], [2.09, 8.6, 12.39], [-0.0, 9.47, 13.73], [-0.01, 6.89, 13.77], [2.11, 7.76, 14.89], [2.12, 10.35, 14.92], [0.0, 6.04, 16.14], [0.0, 8.63, 16.18], [2.12, 9.5, 17.37], [2.12, 6.91, 17.38], [0.0, 7.78, 18.6], [0.0, 5.19, 18.59], [2.12, 8.65, 19.81], [2.12, 6.05, 19.82], [0.0, 6.92, 21.01], [0.0, 9.52, 21.04], [2.12, 5.2, 22.26], [2.12, 7.79, 22.29], [6.35, 7.79, 2.49], [6.35, 5.2, 2.52], [4.23, 9.52, 3.74], [4.23, 6.92, 3.77], [6.35, 6.05, 4.96], [6.35, 8.65, 4.97], [4.23, 7.78, 6.19], [4.23, 5.18, 6.19], [6.35, 6.91, 7.4], [6.35, 9.5, 7.42], [4.23, 8.63, 8.61], [4.23, 6.04, 8.63], [6.34, 10.35, 9.86], [6.34, 7.77, 9.89], [4.22, 6.88, 11.02], [4.22, 9.47, 11.06], [6.35, 6.0, 12.39], [6.29, 8.6, 12.39], [4.22, 9.47, 13.73], [4.23, 6.88, 13.76], [6.34, 7.77, 14.89], [6.34, 10.35, 14.93], [4.23, 6.04, 16.15], [4.23, 8.63, 16.18], [6.35, 9.5, 17.37], [6.35, 6.91, 17.38], [4.24, 7.78, 18.59], [4.24, 5.18, 18.6], [6.35, 8.65, 19.81], [6.35, 6.05, 19.82], [4.23, 6.92, 21.01], [4.23, 9.52, 21.04], [6.35, 5.2, 22.26], [6.35, 7.79, 22.29], [-5.04, 9.07, 12.39]]}, "run_times": ["search for forms and paths on the learned potential PET-MAD (161 atoms): 1,005 s on 16 vCPUs (Intel Xeon).", "r²SCAN relaxations of forms, paths and saddles in the DFT code, 14 runs (129 to 161 atoms): 116 to 1,407 s each on 8 vCPUs (AMD EPYC, Intel Xeon).", "search for forms and paths on the learned potential PET-MAD, 6 runs (129 to 161 atoms): 2 to 318 s each on 8 vCPUs (AMD EPYC, Intel Xeon).", "r²SCAN single point, with a search for lower electronic states, in the DFT code, 10 runs (161 atoms): 49 to 64 s each on one H100.", "PBEsol stresses of the perfect crystal, for its lattice, in the DFT code (2 atoms): 8 s on 16 vCPUs (AMD EPYC).", "PBEsol single point, with a search for lower electronic states, in the DFT code, 2 runs (160 to 161 atoms): 297 to 344 s each on 16 vCPUs (AMD EPYC, Intel Xeon).", "PBEsol single point, with a search for lower electronic states, in the DFT code, 5 runs (129 to 161 atoms): 20 to 31 s each on one H100.", "RPBE stresses of the perfect crystal, for its lattice, in the DFT code (2 atoms): 8 s on 16 vCPUs (AMD EPYC).", "RPBE single point, with a search for lower electronic states, in the DFT code, 6 runs (129 to 161 atoms): 24 to 32 s each on one H100.", "r²SCAN single point, with a search for lower electronic states, in the DFT code, 4 runs (128 to 160 atoms): 322 to 1,045 s each on 16 vCPUs (AMD EPYC, Intel Xeon).", "RPBE single point, with a search for lower electronic states, in the DFT code (160 atoms): 571 s on 16 vCPUs (AMD EPYC).", "PBEsol single point, with a search for lower electronic states, in the DFT code (128 atoms): 20 s on one H200.", "RPBE single point, with a search for lower electronic states, in the DFT code (128 atoms): 28 s on one H200."]}